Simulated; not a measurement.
{"material": "I4/mcm TlInTe₂(100) on P2₁/c La₂Si₂O₇(100)", "family": "junctions of semiconductors and insulators", "design": {"substrate": "La2Si2O7", "film": "TlInTe2", "fit": 1}, "method": "One abrupt interface between two stoichiometric slabs in vacuum, at 0 K, with the film strained to the substrate. Indices are on the axes of each space group's standard setting. Each crystal was relaxed beforehand in r²SCAN+rVV10 in VASP. The learned potential PET-MAD ranked its faces and endings, and with D3 chose the arrangement, and but for magnetic metals and some other magnets set the film's thinning and inner displacements and each slab's far face, which DFT holds as they are. r²SCAN+rVV10 in our DFT code (PAW, 480 eV, dipole correction) relaxed up to 6 Å on each side of the interface, and the same atoms of each slab alone, for up to three pairs of endings. The values are those of the pair with the highest work of separation less the cost of its two cuts, which is the potential's less what the bare slabs gain in DFT. Band edges are those of the unstrained bulk crystals in HSE06, plus any spin–orbit shift from r²SCAN in VASP, lined up by the atoms' potentials in each slab's middle, and followed to the interface along any field there.", "check_against_measurements": {"summary": "The valence offsets were compared with published measurements on 103 pairs, whatever face was measured, and the conduction offsets on 40, many of them derived from measured gaps. They were 0.91 and 0.93 eV off (root mean square). Half of the valence offsets were within 0.38 eV, but 19 missed by over 1 eV, and the worst by 3.9 eV. Sorted afterwards, those with a face that is said to be made neutral by a partly filled plane, or with a warning of a field, did no better than predicting no change, and those with a gap of over 6 eV were about 1.2 eV off. The work and the dipole are unchecked. About a fifth of the library was added after this comparison: most of its magnets, ordered alloys and semimetals, every crystal of over 24 atoms, and those with Pr, Nd or a noble gas.", "properties": {"valence offset": {"bar": "missed, with a mean error in a change of 0.92 eV, against a bar of 0.35 and 1.76 for predicting no change", "least_change_taken_as_resolved": "0.95 eV"}, "conduction offset": {"bar": "missed, with a mean error in a change of 0.70 eV, against a bar of 0.35 and 1.42 for predicting no change", "least_change_taken_as_resolved": "0.95 eV"}}}, "warnings": ["Spin–orbit coupling may close or invert TlInTe₂'s gap, which these edges don't allow for, so they may be out by a few tenths of an eV.", "Only those faces of La₂Si₂O₇ that have small cells were tried, so it may have one of lower energy.", "Nothing tests how far the two crystals would react in time, or whether this interface could be grown. Other faces, endings or oxygen contents can give very different values."], "caution": "Some of these results are doubtful; see the notes after them.", "substrate": {"formula": "La2Si2O7", "space_group": "P2_1/c", "lattice_lengths_A": [5.424, 8.746, 14.177], "face": "(100)", "cells_in_the_ending": 1, "outer_planes_before_relaxing": "La₂, O₂ at 0.5 Å, O₆ at 1.4 Å, La₂Si₂O₄ at 1.7 Å (the cut goes through a plane of La₄O₂, and leaves it partly filled, with La₂)", "on_the_relaxed_bare_face": "each element's outermost atom lies at a depth of 0.0 Å for La, 0.0 Å for O and 1.0 Å for Si", "hse06_gap_eV": 6.95, "r2scan_rvv10_gap_without_spin_orbit_coupling_eV": 5.57, "spin_orbit_coupling_included": true, "bare_ionisation_energy_eV": 6.01, "bare_electron_affinity_eV": -0.94}, "film": {"formula": "TlInTe2", "space_group": "I4/mcm", "lattice_lengths_A": [8.534, 8.534, 7.23], "face": "(100)", "cells_in_the_ending": 1, "outer_planes_before_relaxing": "Te₂, Tl₂In₂ at 1.5 Å", "on_the_relaxed_bare_face": "each element's outermost atom lies at a depth of 0.0 Å for Te, 1.5 Å for In and 1.7 Å for Tl", "note": "The lattice lengths are the unstrained crystal's, and the bare levels the strained film's.", "hse06_gap_eV": 0.91, "r2scan_rvv10_gap_without_spin_orbit_coupling_eV": 0.71, "spin_orbit_coupling_included": true, "bare_ionisation_energy_eV": 5.47, "bare_electron_affinity_eV": 4.55}, "fit": "2 cells of TlInTe₂(100) on 1 of La₂Si₂O₇(100), with [010] along [010], in 124.0 Å² and 272 atoms; the film is strained by +2.5% and −2.0% in the plane and +0.0% along its normal", "values": {"valence_offset_eV": 1.83, "conduction_offset_eV": -4.2, "work_of_separation_J_per_m2": 0.32, "shortest_distance_across_A": 2.51, "interface_dipole_eV": 1.29, "alignment": "straddling (type I), with the lower conduction edge in TlInTe₂ and the higher valence edge in TlInTe₂"}, "standard_errors": {}, "definitions": {"valence_offset_eV": "The film's valence edge less the substrate's.", "conduction_offset_eV": "The film's conduction edge less the substrate's.", "work_of_separation_J_per_m2": "The energy to part the interface into two relaxed slabs, with the film still strained.", "shortest_distance_across_A": "The shortest distance between an atom of the substrate and one of the film.", "interface_dipole_eV": "How far joining raises the film's levels against the substrate's, from where a common vacuum level puts them."}, "search": ["the learned potential PET-MAD, with D3's dispersion, relaxed 32 placings, and has a work of separation of 0.43 J/m² for this one", "La₂Si₂O₇ ends, before relaxing and in one cell of its face, in La₂, O₂ at 0.5 Å, O₆ at 1.4 Å, La₂Si₂O₄ at 1.7 Å (the cut goes through a plane of La₄O₂, and leaves it partly filled, with La₂)", "TlInTe₂ ends, before relaxing and in one cell of its face, in Te₂, Tl₂In₂ at 1.5 Å"], "other_endings": [], "bonding": "shortest distance across 2.51 Å (Tl–O, the film's atom first); contacts within 1.17 times their covalent radii and 0.7 Å of both atoms' shortest: Te–La 4.8 per nm² at 3.45–4.03 Å, Tl–La 1.6 per nm² at 3.63–3.82 Å", "structure": {"cell_A": [[8.746, 0.0, 0.0], [0.0, 14.177, 0.0], [0.0, 0.0, 60.48]], "symbols": "La La O O O O O O O O Si Si O O O O La La Si Si O O O O Si Si La La O O O O Si Si O O O O O O O O La La La La O O O O O O O O Si Si O O O O La La Si Si O O O O Si Si La La O O O O Si Si O O O O O O O O La La La La O O O O O O O O Si Si O O O O La La Si Si O O O O Si Si La La O O O O Si Si O O O O O O O O La La La La O O O O O O O O Si Si O O O O La La Si Si O O O O Si Si La La O O O O Si Si O O O O O O O O La La Te Te Tl Tl In In Te Te Te Te Tl Tl In In Te Te Te Te Tl Tl In In Te Te Te Te Tl Tl In In Te Te Te Te Tl Tl In In Te Te Te Te Tl Tl In In Te Te Te Te Tl Tl In In Te Te Te Te Tl Tl In In Te Te Te Te Tl Tl In In Te Te Te Te Tl Tl In In Te Te Te Te Tl Tl In In Te Te Te Te Tl Tl In In Te Te", "substrate_atoms": 176, "positions_from_the_learned_potential_A": [[2.71, 11.39, 7.53], [1.66, 4.3, 7.53], [1.28, 1.95, 7.56], [3.09, 9.03, 7.56], [1.99, 13.52, 8.02], [2.38, 6.43, 8.02], [0.67, 10.99, 8.4], [3.7, 3.9, 8.4], [4.84, 11.22, 8.45], [8.28, 4.13, 8.45], [2.09, 0.88, 8.48], [2.28, 7.96, 8.49], [0.73, 8.37, 8.71], [3.64, 1.28, 8.7], [5.83, 2.57, 9.41], [7.28, 9.66, 9.42], [5.31, 8.76, 8.98], [7.81, 1.67, 8.98], [0.12, 9.76, 9.31], [4.25, 2.67, 9.31], [5.56, 6.38, 9.3], [7.55, 13.46, 9.3], [3.08, 8.04, 9.94], [1.3, 0.95, 9.94], [8.58, 4.5, 10.01], [4.53, 11.59, 10.01], [3.5, 5.58, 10.38], [0.87, 12.67, 10.39], [2.91, 11.6, 10.03], [1.46, 4.51, 10.04], [7.97, 5.91, 10.49], [5.15, 13.0, 10.5], [6.7, 13.42, 10.69], [6.41, 6.33, 10.69], [3.78, 2.99, 10.84], [0.6, 10.09, 10.84], [8.14, 3.24, 10.93], [4.97, 10.33, 10.93], [6.92, 0.71, 11.3], [6.2, 7.8, 11.3], [7.46, 12.36, 11.68], [5.65, 5.27, 11.68], [2.71, 9.42, 12.01], [1.66, 2.33, 12.01], [6.0, 2.75, 12.17], [7.12, 9.83, 12.17], [1.36, 13.9, 12.5], [3.01, 6.81, 12.5], [2.05, 11.42, 13.27], [2.32, 4.33, 13.27], [0.74, 9.04, 13.36], [3.64, 1.95, 13.36], [4.67, 9.16, 13.49], [8.45, 2.07, 13.49], [2.15, 12.99, 13.6], [2.23, 5.9, 13.6], [0.69, 6.37, 13.79], [3.69, 13.46, 13.79], [5.87, 0.82, 13.81], [7.25, 7.91, 13.81], [5.32, 6.68, 13.86], [7.8, 13.77, 13.86], [0.06, 7.82, 14.19], [4.31, 0.73, 14.19], [5.65, 4.13, 14.28], [7.47, 11.21, 14.28], [3.1, 6.07, 14.99], [1.28, 13.16, 14.99], [8.68, 2.38, 15.08], [4.43, 9.47, 15.08], [3.43, 3.52, 15.41], [0.94, 10.61, 15.41], [2.87, 9.38, 15.47], [1.5, 2.29, 15.47], [8.06, 3.82, 15.48], [5.06, 10.91, 15.48], [6.6, 11.38, 15.67], [6.52, 4.3, 15.67], [4.08, 1.04, 15.78], [0.29, 8.13, 15.78], [8.01, 1.16, 15.92], [5.11, 8.25, 15.92], [6.69, 12.96, 16.0], [6.43, 5.87, 16.0], [7.39, 10.48, 16.78], [5.73, 3.39, 16.78], [2.7, 7.41, 17.04], [1.67, 0.32, 17.04], [6.04, 0.75, 17.26], [7.08, 7.84, 17.26], [1.35, 11.86, 17.52], [3.02, 4.77, 17.52], [2.05, 9.38, 18.3], [2.32, 2.29, 18.3], [0.74, 7.0, 18.38], [3.64, 14.09, 18.38], [4.67, 7.12, 18.52], [8.45, 0.03, 18.52], [2.15, 10.95, 18.63], [2.23, 3.86, 18.63], [0.69, 4.33, 18.82], [3.69, 11.42, 18.82], [5.87, 12.96, 18.83], [7.25, 5.87, 18.83], [5.32, 4.64, 18.89], [7.8, 11.73, 18.89], [0.06, 5.78, 19.22], [4.31, 12.87, 19.22], [5.65, 2.09, 19.31], [7.47, 9.17, 19.31], [3.1, 4.03, 20.02], [1.28, 11.12, 20.02], [8.68, 0.34, 20.11], [4.43, 7.43, 20.11], [3.43, 1.48, 20.44], [0.94, 8.57, 20.44], [2.87, 7.34, 20.49], [1.5, 0.25, 20.49], [8.06, 1.79, 20.51], [5.06, 8.87, 20.51], [6.6, 9.34, 20.7], [6.52, 2.26, 20.7], [4.08, 13.18, 20.81], [0.29, 6.09, 20.81], [8.01, 13.3, 20.94], [5.11, 6.21, 20.94], [6.69, 10.92, 21.03], [6.43, 3.83, 21.03], [7.38, 8.43, 21.79], [5.73, 1.35, 21.79], [2.69, 5.42, 22.15], [1.6, 12.49, 22.14], [6.04, 12.87, 22.31], [7.07, 5.81, 22.32], [1.25, 9.98, 22.59], [3.05, 2.82, 22.61], [1.83, 7.46, 23.01], [2.35, 0.32, 23.12], [0.57, 4.98, 23.36], [3.69, 12.07, 23.37], [4.92, 5.12, 23.4], [8.21, 12.26, 23.47], [2.02, 8.95, 23.61], [2.28, 1.84, 23.67], [0.77, 2.35, 23.94], [3.57, 9.38, 23.8], [5.83, 10.77, 23.79], [7.23, 3.73, 24.17], [5.24, 2.56, 23.93], [7.82, 9.68, 23.93], [0.1, 3.77, 24.31], [4.27, 10.79, 24.18], [5.64, 0.03, 24.41], [7.47, 7.15, 24.43], [3.2, 1.77, 25.01], [1.17, 8.92, 25.0], [8.62, 12.56, 25.02], [4.43, 5.46, 24.92], [3.37, 13.57, 25.4], [0.97, 6.57, 25.44], [2.84, 5.53, 24.78], [1.46, 12.53, 25.05], [8.07, 14.01, 25.54], [5.01, 6.87, 25.48], [6.54, 7.32, 25.79], [6.51, 0.22, 25.8], [4.15, 11.15, 25.76], [0.32, 4.22, 25.87], [7.93, 11.37, 25.89], [4.98, 4.25, 25.85], [6.54, 8.89, 26.13], [6.36, 1.78, 26.19], [7.23, 6.35, 26.9], [5.84, 13.4, 26.9], [6.04, 10.97, 27.0], [6.98, 3.93, 26.84], [4.49, 1.94, 52.95], [7.71, 12.57, 52.94], [1.74, 0.18, 51.21], [1.73, 3.72, 51.21], [6.1, 0.16, 51.5], [6.1, 3.71, 51.5], [7.65, 1.93, 49.9], [4.56, 12.57, 49.89], [0.16, 5.47, 48.64], [3.32, 1.94, 48.64], [6.1, 3.71, 47.11], [6.11, 0.16, 47.11], [1.74, 3.7, 47.09], [1.74, 0.16, 47.12], [3.3, 12.58, 45.56], [0.18, 1.91, 45.56], [4.55, 1.92, 44.39], [7.67, 12.58, 44.39], [1.73, 0.16, 42.84], [1.74, 3.71, 42.84], [6.11, 0.16, 42.82], [6.11, 3.7, 42.86], [7.67, 1.95, 41.29], [4.55, 12.55, 41.29], [0.18, 5.46, 40.12], [3.3, 1.95, 40.12], [6.1, 3.71, 38.58], [6.11, 0.16, 38.57], [1.74, 3.7, 38.56], [1.74, 0.16, 38.59], [3.3, 12.58, 37.02], [0.18, 1.91, 37.03], [4.55, 1.92, 35.86], [7.67, 12.58, 35.85], [1.73, 0.16, 34.31], [1.74, 3.71, 34.31], [6.11, 0.16, 34.29], [6.11, 3.7, 34.32], [7.64, 1.95, 32.71], [4.54, 12.55, 32.75], [0.16, 5.42, 31.41], [3.31, 2.04, 31.57], [5.96, 3.71, 30.45], [6.26, 0.26, 29.41], [1.78, 3.7, 29.82], [1.74, 0.18, 30.16], [3.34, 12.53, 28.74], [0.54, 1.77, 28.22], [4.49, 9.03, 52.95], [7.71, 5.48, 52.94], [1.74, 7.26, 51.21], [1.73, 10.81, 51.21], [6.1, 7.25, 51.5], [6.1, 10.79, 51.5], [7.65, 9.02, 49.9], [4.56, 5.48, 49.89], [0.16, 12.56, 48.64], [3.32, 9.03, 48.64], [6.1, 10.8, 47.11], [6.11, 7.25, 47.11], [1.74, 10.79, 47.09], [1.74, 7.25, 47.12], [3.3, 5.49, 45.56], [0.18, 9.0, 45.56], [4.55, 9.01, 44.39], [7.67, 5.5, 44.39], [1.73, 7.25, 42.84], [1.74, 10.8, 42.84], [6.11, 7.25, 42.82], [6.11, 10.79, 42.86], [7.67, 9.04, 41.29], [4.55, 5.46, 41.29], [0.18, 12.55, 40.12], [3.3, 9.04, 40.12], [6.1, 10.8, 38.58], [6.11, 7.25, 38.57], [1.74, 10.79, 38.56], [1.74, 7.25, 38.59], [3.3, 5.49, 37.02], [0.18, 9.0, 37.03], [4.55, 9.01, 35.86], [7.67, 5.5, 35.85], [1.73, 7.25, 34.31], [1.74, 10.8, 34.31], [6.11, 7.25, 34.29], [6.11, 10.79, 34.32], [7.67, 9.03, 32.74], [4.57, 5.46, 32.71], [0.07, 12.58, 31.55], [3.29, 9.01, 31.6], [5.98, 10.78, 30.55], [6.44, 7.21, 29.55], [1.65, 10.75, 30.09], [1.8, 7.24, 29.98], [3.29, 5.55, 28.34], [0.26, 9.03, 28.41]], "relaxed_positions_A": [[2.71, 11.39, 7.53], [1.66, 4.3, 7.53], [1.28, 1.95, 7.56], [3.09, 9.03, 7.56], [1.99, 13.52, 8.02], [2.38, 6.43, 8.02], [0.67, 10.99, 8.4], [3.7, 3.9, 8.4], [4.84, 11.22, 8.45], [8.28, 4.13, 8.45], [2.09, 0.88, 8.48], [2.28, 7.96, 8.49], [0.73, 8.37, 8.71], [3.64, 1.28, 8.7], [5.83, 2.57, 9.41], [7.28, 9.66, 9.42], [5.31, 8.76, 8.98], [7.81, 1.67, 8.98], [0.12, 9.76, 9.31], [4.25, 2.67, 9.31], [5.56, 6.38, 9.3], [7.55, 13.46, 9.3], [3.08, 8.04, 9.94], [1.3, 0.95, 9.94], [8.58, 4.5, 10.01], [4.53, 11.59, 10.01], [3.5, 5.58, 10.38], [0.87, 12.67, 10.39], [2.91, 11.6, 10.03], [1.46, 4.51, 10.04], [7.97, 5.91, 10.49], [5.15, 13.0, 10.5], [6.7, 13.42, 10.69], [6.41, 6.33, 10.69], [3.78, 2.99, 10.84], [0.6, 10.09, 10.84], [8.14, 3.24, 10.93], [4.97, 10.33, 10.93], [6.92, 0.71, 11.3], [6.2, 7.8, 11.3], [7.46, 12.36, 11.68], [5.65, 5.27, 11.68], [2.71, 9.42, 12.01], [1.66, 2.33, 12.01], [6.0, 2.75, 12.17], [7.12, 9.83, 12.17], [1.36, 13.9, 12.5], [3.01, 6.81, 12.5], [2.05, 11.42, 13.27], [2.32, 4.33, 13.27], [0.74, 9.04, 13.36], [3.64, 1.95, 13.36], [4.67, 9.16, 13.49], [8.45, 2.07, 13.49], [2.15, 12.99, 13.6], [2.23, 5.9, 13.6], [0.69, 6.37, 13.79], [3.69, 13.46, 13.79], [5.87, 0.82, 13.81], [7.25, 7.91, 13.81], [5.32, 6.68, 13.86], [7.8, 13.77, 13.86], [0.06, 7.82, 14.19], [4.31, 0.73, 14.19], [5.65, 4.13, 14.28], [7.47, 11.21, 14.28], [3.1, 6.07, 14.99], [1.28, 13.16, 14.99], [8.68, 2.38, 15.08], [4.43, 9.47, 15.08], [3.43, 3.52, 15.41], [0.94, 10.61, 15.41], [2.87, 9.38, 15.47], [1.5, 2.29, 15.47], [8.06, 3.82, 15.48], [5.06, 10.91, 15.48], [6.6, 11.38, 15.67], [6.52, 4.3, 15.67], [4.08, 1.04, 15.78], [0.29, 8.13, 15.78], [8.01, 1.16, 15.92], [5.11, 8.25, 15.92], [6.69, 12.96, 16.0], [6.43, 5.87, 16.0], [7.39, 10.48, 16.78], [5.73, 3.39, 16.78], [2.7, 7.41, 17.04], [1.67, 0.32, 17.04], [6.04, 0.75, 17.26], [7.08, 7.84, 17.26], [1.35, 11.86, 17.52], [3.02, 4.77, 17.52], [2.05, 9.38, 18.3], [2.32, 2.29, 18.3], [0.74, 7.0, 18.38], [3.64, 14.09, 18.38], [4.67, 7.12, 18.52], [8.45, 0.03, 18.52], [2.15, 10.95, 18.63], [2.23, 3.86, 18.63], [0.69, 4.33, 18.82], [3.69, 11.42, 18.82], [5.87, 12.96, 18.83], [7.25, 5.87, 18.83], [5.32, 4.64, 18.89], [7.8, 11.73, 18.89], [0.06, 5.78, 19.22], [4.31, 12.87, 19.22], [5.65, 2.09, 19.31], [7.47, 9.17, 19.31], [3.1, 4.03, 20.02], [1.28, 11.12, 20.02], [8.68, 0.34, 20.11], [4.43, 7.43, 20.11], [3.43, 1.48, 20.44], [0.94, 8.57, 20.44], [2.87, 7.34, 20.49], [1.5, 0.25, 20.49], [8.06, 1.79, 20.51], [5.06, 8.87, 20.51], [6.6, 9.34, 20.7], [6.52, 2.26, 20.7], [4.08, 13.18, 20.81], [0.29, 6.09, 20.81], [8.01, 13.3, 20.94], [5.11, 6.21, 20.94], [6.69, 10.92, 21.03], [6.43, 3.83, 21.03], [7.38, 8.43, 21.81], [5.73, 1.35, 21.81], [2.72, 5.41, 22.11], [1.6, 12.49, 22.1], [6.04, 12.88, 22.28], [7.08, 5.83, 22.28], [1.25, 9.98, 22.59], [3.06, 2.82, 22.61], [1.83, 7.46, 23.05], [2.37, 0.32, 23.15], [0.57, 4.98, 23.36], [3.69, 12.07, 23.37], [4.95, 5.1, 23.41], [8.24, 12.25, 23.48], [2.03, 8.96, 23.61], [2.3, 1.84, 23.68], [0.78, 2.34, 23.94], [3.59, 9.38, 23.78], [5.84, 10.82, 23.92], [7.26, 3.7, 24.24], [5.25, 2.56, 23.9], [7.83, 9.69, 23.91], [0.13, 3.76, 24.32], [4.26, 10.79, 24.2], [5.66, 0.06, 24.4], [7.48, 7.15, 24.45], [3.22, 1.79, 25.02], [1.18, 8.94, 25.0], [8.63, 12.56, 25.04], [4.45, 5.44, 24.92], [3.38, 13.59, 25.35], [1.01, 6.58, 25.36], [2.87, 5.49, 24.78], [1.47, 12.53, 25.13], [8.07, 14.01, 25.56], [5.02, 6.86, 25.49], [6.55, 7.31, 25.79], [6.51, 0.22, 25.79], [4.08, 11.15, 25.78], [0.37, 4.23, 25.87], [7.94, 11.37, 25.91], [5.0, 4.24, 25.87], [6.55, 8.87, 26.18], [6.35, 1.75, 26.29], [7.24, 6.37, 26.95], [5.82, 13.41, 26.89], [6.01, 10.97, 26.93], [7.02, 3.93, 26.81], [4.41, 1.98, 52.96], [7.63, 12.61, 52.95], [1.66, 0.21, 51.22], [1.65, 3.76, 51.22], [6.02, 0.2, 51.51], [6.02, 3.75, 51.51], [7.57, 1.97, 49.91], [4.48, 12.61, 49.9], [0.08, 5.51, 48.65], [3.24, 1.98, 48.65], [6.02, 3.75, 47.12], [6.03, 0.2, 47.12], [1.66, 3.74, 47.1], [1.66, 0.2, 47.13], [3.22, 12.62, 45.57], [0.1, 1.95, 45.57], [4.47, 1.96, 44.4], [7.59, 12.62, 44.4], [1.65, 0.2, 42.85], [1.66, 3.75, 42.85], [6.03, 0.2, 42.83], [6.03, 3.74, 42.87], [7.59, 1.99, 41.3], [4.47, 12.59, 41.3], [0.1, 5.5, 40.13], [3.22, 1.99, 40.13], [6.02, 3.75, 38.58], [6.03, 0.2, 38.58], [1.66, 3.74, 38.56], [1.66, 0.2, 38.6], [3.22, 12.62, 37.03], [0.1, 1.95, 37.04], [4.47, 1.96, 35.87], [7.59, 12.62, 35.86], [1.65, 0.2, 34.32], [1.66, 3.75, 34.32], [6.03, 0.2, 34.3], [6.03, 3.74, 34.33], [7.55, 1.99, 32.73], [4.46, 12.58, 32.79], [0.04, 5.5, 31.4], [3.21, 2.09, 31.66], [5.81, 3.8, 30.43], [6.0, 0.54, 29.02], [1.71, 3.76, 29.87], [1.69, 0.21, 30.22], [3.3, 12.58, 28.81], [0.57, 1.8, 28.25], [4.41, 9.07, 52.96], [7.63, 5.52, 52.95], [1.66, 7.3, 51.22], [1.65, 10.85, 51.22], [6.02, 7.29, 51.51], [6.02, 10.83, 51.51], [7.57, 9.06, 49.91], [4.48, 5.52, 49.9], [0.08, 12.6, 48.65], [3.24, 9.07, 48.65], [6.02, 10.84, 47.12], [6.03, 7.29, 47.12], [1.66, 10.83, 47.1], [1.66, 7.29, 47.13], [3.22, 5.53, 45.57], [0.1, 9.04, 45.57], [4.47, 9.05, 44.4], [7.59, 5.54, 44.4], [1.65, 7.29, 42.85], [1.66, 10.83, 42.85], [6.03, 7.29, 42.83], [6.03, 10.83, 42.87], [7.59, 9.08, 41.3], [4.47, 5.5, 41.3], [0.1, 12.59, 40.13], [3.22, 9.08, 40.13], [6.02, 10.84, 38.58], [6.03, 7.29, 38.58], [1.66, 10.83, 38.56], [1.66, 7.29, 38.6], [3.22, 5.53, 37.03], [0.1, 9.04, 37.04], [4.47, 9.05, 35.87], [7.59, 5.54, 35.86], [1.65, 7.29, 34.32], [1.66, 10.83, 34.32], [6.03, 7.29, 34.3], [6.03, 10.83, 34.33], [7.6, 9.06, 32.78], [4.46, 5.51, 32.78], [-0.01, 12.63, 31.62], [3.21, 9.05, 31.71], [5.9, 10.77, 30.55], [6.55, 7.31, 29.27], [1.61, 10.83, 30.19], [1.74, 7.32, 30.01], [3.24, 5.6, 28.43], [0.34, 9.15, 28.39]], "largest_force_eV_per_A": 0.032}, "notes_on_the_results": {"warnings": ["La₂Si₂O₇'s bare levels, and so the dipole, are those of its partly filled plane, and may be far from a real surface's. So may the line-up, where the crystals hardly bond."]}, "run_times": ["structure search with the learned potential PET-MAD and D3 (272 atoms): 878 s on 16 vCPUs (AMD EPYC).", "r²SCAN+rVV10 potentials and edges of a bulk crystal in our DFT code, 2 runs (8 to 44 atoms): 8 to 11 s each on 16 vCPUs (AMD EPYC, Intel Xeon).", "HSE06 band edges of a bulk crystal in our DFT code (44 atoms): 19 s on 60 vCPUs (AMD EPYC).", "HSE06 band edges of a bulk crystal in our DFT code (8 atoms): 12 s on 16 vCPUs (AMD EPYC).", "r²SCAN+rVV10 relaxation of a slab in our DFT code, 3 runs (96 to 272 atoms): 152 to 3,178 s each on 16 vCPUs (AMD EPYC, Intel Xeon).", "r²SCAN+rVV10 single point of a slab in our DFT code (272 atoms): 305 s on 60 vCPUs (Intel Xeon).", "r²SCAN+rVV10 single point of a slab in our DFT code, 2 runs (96 to 176 atoms): 218 to 356 s each on 16 vCPUs (Intel Xeon)."]}